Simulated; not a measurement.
{"property": "structure and energy of a dislocation's core", "host": "BP", "host_structure": "zinc-blende", "dislocation": "perfect 60° dislocation", "burgers_vector": "1/2⟨110⟩, 3.21 Å long", "line": "⟨110⟩", "glide_plane": "{111}", "form": "another bonding, which relaxed from the start 'shuffle set, with a fivefold column'", "series": "The perfect 60° dislocation by host and by form, and the dislocations of BP.", "cell": "A periodic cell of 288 atoms, 6.4 Å long along the line, has two straight dislocations of opposite sign. Each lies 14 Å from the nearest other, and the cell was strained to cancel its mean stress, except along the line. They were begun undissociated, and the cell is too small for widely split partials. The two cores are chemically unlike, and can carry opposite charges, which shifts each one's electrostatic potential.", "method": "Plane-wave PAW DFT, at 0 K, with no vibrations or spin–orbit coupling. Every run has a cutoff of 330 eV (the middle of its fade, and below the program's default for many elements) and Gaussian smearing of 0.01 eV. r²SCAN relaxed the structures, at its own lattice. The values in HSE06 and a dielectric-dependent r²SCAN hybrid (11.4% exact exchange, which is 1/ε∞ in r²SCAN) are single points on those. Each supercell's energy follows the DFT code's search for lower electronic states, magnetic ones included. Forces are under 0.005 eV/Å on a 1×1×2 k-mesh that is shifted by a quarter step. The final energies and bands are on Γ-centred meshes, of 1×1×6 in r²SCAN, and 1×1×4 in HSE06 and the dielectric-dependent r²SCAN hybrid.", "search": "Classical potentials, fitted to other crystals of this sort or to this one, relaxed 9527 starts from elasticity, some after heating. DFT relaxed 4 of their low or well-known forms. The learned potential PET-MAD then relaxed 320 random leaps from the lowest, and DFT relaxed 2 of its other forms. Only neutral, stoichiometric cells of this period were tried.", "definition": "Energies are for each Å of one dislocation, as the mean of the two. The excess is over the same atoms in the perfect crystal, and depends on this cell. The core's energy is that less the array's anisotropic elastic energy, such that a lone dipole of width d along x has 2 E_core + 2 K ln(d/b). So it depends on the choice of b as the core's radius. The excess volume is the cell's over the crystal's for the same atoms, at the crystal's length along the line. It includes the change that would cancel the relaxation's leftover stress, by linear elasticity. Forms are compared by the core's energy, with r²SCAN's elastic energies in every method.", "known_errors": "This kind of calculation missed its check against measurements. Only 4 of 11 HSE06 level depths were within a factor of 1.5 (median error 61%), and those of partials in CdTe, ZnSe and GaN, which charge each other in these cells, were 680–850% too deep. r²SCAN matched 9 of 11 imaged forms, no better than guessing, missing AlN's edge and GaN's mixed core. Two spacings in CdTe were 1% and 11% too wide. Energies and bond lengths are unchecked. For the lowest forms of 12 partials and Lomer dislocations, a cell with 1.8 times the atoms changed the core's energy by 0.005 eV/Å (2%) on average, and the array's HSE06 gap by 0.05 eV (5%). Split and metallic cores can change several times as much. In 19 random cases, twice as many leaps from another seed found a lower form twice, by up to 0.015 eV/Å (4%), and once missed the first search's, by 0.07 eV/Å (12%). In 58 tests of r²SCAN, PBEsol and RPBE on small cells, these settings gave forces within 0.5% of those at 600 eV with the default cores.", "excess_energy_eV_per_ang": {"r²SCAN": 2.377, "HSE06": 2.456, "dielectric-dependent r²SCAN hybrid": 2.456}, "agreement": "They span 0.079 eV/Å, or 3% of their mean size.", "in_r²SCAN": {"core_energy_eV_per_ang": 1.037, "elastic_energy_eV_per_ang": 1.34, "prefactor_K_eV_per_ang": 0.971, "excess_volume_ang3_per_ang": 3.3, "crystal": {"lattice_ang": {"a": 4.536}, "stiffness_GPa": {"C11": 362, "C12": 73, "C44": 198}}}, "forms": {"energy_over_r²SCAN's_lowest_form_eV_per_ang": {"glide set, with a 5/7 ring and a single period (rings as seen along the line)": {"r²SCAN": 0.0, "HSE06": 0.0, "dielectric-dependent r²SCAN hybrid": 0.0}, "another bonding, which relaxed from the start 'shuffle set, reconstructed', split or spread over 6 Å": {"r²SCAN": 0.236, "HSE06": 0.249, "dielectric-dependent r²SCAN hybrid": 0.247}, "another bonding, which relaxed from the start 'shuffle set, with a fivefold column'": {"r²SCAN": 0.341, "HSE06": 0.383, "dielectric-dependent r²SCAN hybrid": 0.361}}, "agreement": "No method puts another form more than 0.005 eV/Å below r²SCAN's lowest.", "caution": "Some of these results are doubtful; see the notes after them.", "starts_that_gave_no_form_of_their_own": {"glide set, with a 5/7 ring and its core atoms paired along the line": "It became like the form: glide set, with a 5/7 ring and a single period (rings as seen along the line)."}, "notes_on_the_results": {"caution": ["The forms' two cores ended from 14 to 18 Å apart along x. The elastic term makes up for that only roughly: one 60° core of Si differed by 0.06 eV/Å (18%) between 17 and 21 Å."]}}, "Kohn_Sham_levels": {"about": "In eV above the perfect crystal's valence edge, as the potential at the atoms farthest from the cores places it, and at the mesh's k-points. They include the shifts from the array's strain. Where has_gap is false, bands overlap or are partly filled. bands has up to four filled and four empty ones that reach into the gap (in a magnetic cell each is one spin's), each as its lowest and highest level, its filling, and at its end nearest mid-gap its shares within 2.3 bonds of the P core and the B core (where an even spread gives 0.11).", "r²SCAN": {"crystal's_gap": 1.42, "highest_filled_level": 0.4, "lowest_empty_level": 0.62, "has_gap": true, "sum_of_the_moments'_sizes_muB": 1.95}, "HSE06": {"crystal's_gap": 1.96, "highest_filled_level": 0.63, "lowest_empty_level": 0.99, "has_gap": true, "sum_of_the_moments'_sizes_muB": 1.65, "bands": [[0.02, 0.59, 1.0, 0.22, 0.63], [0.13, 0.5, 1.0, 0.73, 0.0], [0.14, 0.63, 1.0, 0.61, 0.23], [0.39, 0.6, 1.0, 0.0, 0.85], [0.99, 1.16, 0.0, 0.8, 0.03], [1.05, 1.18, 0.0, 0.0, 0.86], [1.06, 1.37, 0.0, 0.02, 0.83], [1.18, 1.38, 0.0, 0.74, 0.0]]}, "dielectric-dependent r²SCAN hybrid": {"crystal's_gap": 2.0, "highest_filled_level": 0.52, "lowest_empty_level": 1.01, "has_gap": true, "sum_of_the_moments'_sizes_muB": 1.92}}, "structure_in_r²SCAN": {"about": "z is along the line, and y normal to {111}. The atoms nearest to a core are given as element, x, y and z in Å from its middle, and Löwdin charge in e (less the cell's mean). Atoms count as bonded within 1.2 times the crystal's bond, and like ones that share no unlike neighbour within 1.22 times their covalent radii's sum and 1.4 bonds (1.5 if both lack a neighbour). A core is named after the element of most of its oddly bonded atoms.", "cell_ang": [[15.21, -15.72, -0.74], [18.51, 15.72, 1.03], [0.0, 0.0, 6.42]], "P core": {"period_ang": 3.21, "in_6.42_ang_of_line": {"rings_of_3_4_5_or_7_atoms": {}, "atoms_without_their_four_usual_neighbours": {"B bonded to 3 P": 2, "P bonded to 3 B": 4}}, "shortest_and_longest_bonds_ang": {"B–P": [1.84, 2.14]}, "least_and_greatest_bond_angle_deg": [92, 121], "least_and_greatest_Voronoi_volume_percent_over_the_crystal's": [-8.9, 37.3], "electron's_potential_energy_around_it_over_the_far_atoms'_eV": -0.1, "atoms": ["B 1.69 0.51 0.80 -0.55", "B 1.69 0.51 4.00 -0.53", "P -1.81 -0.24 3.19 0.35", "P -1.82 -0.14 6.37 0.44", "P 2.06 -0.38 2.37 0.65", "P 2.06 -0.37 5.58 0.64", "P -0.69 2.25 6.02 0.54", "P -0.63 2.27 2.79 0.45", "B -1.39 -2.20 0.21 -0.52", "B -1.44 -2.25 3.42 -0.55", "B -2.84 0.31 1.54 -0.62", "B 1.67 -2.33 2.18 -0.58", "B 1.67 -2.32 5.39 -0.58", "B -2.86 0.30 4.72 -0.62", "P -0.38 -2.87 1.91 0.54", "P -0.37 -2.88 5.11 0.54", "P 1.94 2.37 4.18 0.71", "P 1.94 2.37 0.98 0.71", "B 1.08 2.96 5.83 -0.67", "B 1.10 3.01 2.62 -0.69", "B -1.49 2.92 4.42 -0.67", "B -1.49 2.95 1.22 -0.68"]}, "B core": {"period_ang": 6.42, "in_6.42_ang_of_line": {"rings_of_3_4_5_or_7_atoms": {}, "atoms_without_their_four_usual_neighbours": {"B bonded to 3 P": 4, "P bonded to 3 B": 2}}, "shortest_and_longest_bonds_ang": {"B–P": [1.87, 2.2]}, "least_and_greatest_bond_angle_deg": [94, 124], "least_and_greatest_Voronoi_volume_percent_over_the_crystal's": [-8.9, 27.6], "electron's_potential_energy_around_it_over_the_far_atoms'_eV": 0.16, "atoms": ["B 1.54 -0.24 1.70 -0.47", "P -1.53 -0.59 4.01 0.45", "P -1.56 -0.59 0.76 0.44", "B 1.72 0.05 4.87 -0.47", "P 1.17 1.91 1.42 0.49", "B 0.58 -2.18 1.96 -0.57", "B -2.25 0.20 2.42 -0.61", "B -2.28 0.21 5.62 -0.62", "P 1.21 2.00 4.62 0.56", "B 0.50 -2.44 5.19 -0.57", "B 0.16 2.65 6.13 -0.53", "B 0.17 2.66 2.91 -0.53", "P 2.63 -0.51 0.11 0.66", "P 2.67 -0.51 3.30 0.67", "P -1.88 2.14 2.63 0.58", "P -1.88 2.15 5.84 0.58", "B -2.06 -2.44 3.81 -0.69", "B -2.07 -2.44 0.61 -0.69", "P -1.19 -3.04 2.16 0.67", "P 1.32 -3.01 3.55 0.69", "P 1.33 -3.03 0.38 0.71", "P -1.25 -3.11 5.38 0.71"]}}, "run_times": ["r²SCAN relaxations of a clean dipole's atoms and cell, in the DFT code, 4 runs (288 atoms): 1,146 to 4,462 s each on 8 vCPUs (AMD EPYC).", "r²SCAN band edges of a clean dipole, in the DFT code, 2 runs (288 atoms): 101 to 107 s each on 16 vCPUs (AMD EPYC).", "r²SCAN band edges of a clean dipole, in the DFT code (288 atoms): 60 s on one H200.", "r²SCAN single point of a clean dipole, with a search for lower electronic states, in the DFT code (288 atoms): 668 s on 16 vCPUs (AMD EPYC).", "HSE06 single point of a clean dipole, with a search for lower electronic states, in the DFT code (288 atoms): 36 s on one H200.", "dielectric-dependent r²SCAN hybrid single point of a clean dipole, with a search for lower electronic states, in the DFT code (288 atoms): 63 s on one H200.", "a search for other forms of the cores, with the learned potential PET-MAD, 2 runs (288 atoms): 448 to 595 s each on 16 vCPUs (AMD EPYC, Intel Xeon).", "r²SCAN single point of the perfect supercell, with a search for lower electronic states, in the DFT code (288 atoms): 88 s on 16 vCPUs (AMD EPYC).", "HSE06 single point of the perfect supercell, with a search for lower electronic states, in the DFT code (288 atoms): 17 s on one H200.", "dielectric-dependent r²SCAN hybrid single point of the perfect supercell, with a search for lower electronic states, in the DFT code (288 atoms): 36 s on one H100."]}